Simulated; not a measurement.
{"formula": "Ni9InSi2", "space_group": "P4/mmm", "property": "Bader charges", "method": {"name": "r²SCAN, with Bader's analysis of the density", "program": "our DFT code", "known_error": "In our tests on over 100 crystals, our DFT code's and VASP's mean charges of an element differed by 0.01 e in the median, and by about 0.3 e at most, in perchlorates, where our DFT code's match a calculation with all the electrons."}, "notes": ["Sites are numbered by element in the order of the structure's list, and are given only where an element's atoms differ by 0.05 e or more.", "A Bader charge is not an oxidation state: in a salt it's usually smaller, and in an alloy it also counts how the atoms share the space.", "Our own script averages the atoms' charges, and gives any maximum of the density on a bond between two like atoms of a non-metal or metalloid to those atoms.", "Electrons between the atoms, as in an electride, count as an atom's unless the density has a maximum there."], "caution": "The crystal's structure or ground state is in some doubt; see the notes after the results.", "structure": {"cell": {"a": 3.551, "c": 10.601}, "sites": [["Ni", "1a", 0, 0, 0], ["Ni", "2e", 0, 0.5, 0.5], ["Ni", "2g", 0, 0, 0.3425], ["Ni", "4i", 0, 0.5, 0.1854], ["In", "1c", 0.5, 0.5, 0], ["Si", "2h", 0.5, 0.5, 0.3382]], "relaxed_in": "r²SCAN", "starting_structure": "a guess, made by putting other elements into a known structure and scaling its cell"}, "values": {"mean_charges_e": {"Ni": -0.16, "In": 0.55, "Si": 0.45}, "charges_of_unlike_sites_e": {"Ni1": -0.23, "Ni2": -0.15, "Ni3": -0.1, "Ni4": -0.18}, "mean_basin_volumes_Å3": {"Ni": 10.9, "In": 13.8, "Si": 10.8}}, "ground_state": {"method": "r²SCAN", "program": "our DFT code", "energy_above_hull_meV_per_atom": 34, "magnetic_order": "ferromagnetic", "kind_of_order_is_decided_in_this_method": false}, "notes_on_the_results": {"notes": ["The remaining notes are on the crystal's structure and ground state.", "The magnetic order is undecided, since the lowest states are too close to rank with confidence. DFT often gives a metal weak moments that the real one lacks, so this one's may not be real."]}, "run_times": {"this_property": ["Our DFT code, r²SCAN single point with Bader charges (12 atoms, 784 k-points, spin-polarised): 44 s on 16 vCPUs (Intel Xeon)."]}}